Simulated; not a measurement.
{"property": "binding of a point defect to a dislocation", "host": "Ta", "host_structure": "bcc", "dislocation": "1/2⟨111⟩ 71° mixed dislocation", "burgers_vector": "1/2⟨111⟩, 2.84 Å long", "line": "⟨111⟩", "glide_plane": "{110}", "defect": "Zn in place of Ta", "series": ["Substitutes for Ta, and its vacancy, at the 1/2⟨111⟩ 71° mixed dislocation in Ta, by defect", "Zn in place of Ta at the dislocations of Ta, by dislocation", "Substitutional Zn at the 1/2⟨111⟩ 71° mixed dislocation in bcc elements, by host"], "definition": "The defect's energy in the perfect crystal less that at its best place found at the core, each over the same cell without it, so that a positive value means attraction. The defect is defined by the atoms added and removed, and may take any shape.", "cell": "A periodic cell of 414 atoms, 8.5 Å long along the line, has two straight dislocations of opposite sign. Each lies 19 Å from the nearest other, and the cell was strained to cancel its mean normal stresses across the line, which leaves shear stresses of up to 0.2 GPa. One dislocation takes the defect.", "method": "Plane-wave PAW DFT in our DFT code, at 0 K, with no vibrations or spin–orbit coupling. Every run has a cutoff of 330 eV (the middle of its fade, and below the program's default for many elements), with our DFT code's larger frozen core for Ta, and Gaussian smearing of 0.25 eV. PBEsol relaxed the structures, at its own lattice. The values in r²SCAN and RPBE are single points on those, scaled to each one's own volume. Each supercell's energy follows our DFT code's search for lower electronic states, magnetic ones included. The reference is a perfect supercell of 216 atoms with the same length along the line. Forces are under 0.02 eV/Å, with the atoms over 11 Å across the line from the defect held, on a 1×1×2 k-mesh that is shifted by a quarter step. Half-shifted meshes of 2×2×7 and 3×3×7 in the two cells, run from the same moments with no new search, change PBEsol's binding by +0.00 eV, which is added to each method's value. They also decide between places within 0.08 eV.", "search": "At the core the learned potential PET-MAD made 33 relaxations, from unlike sites and from random leaps. DFT relaxed 5 structures: the lowest of those and some sites picked for their strain or bonding. The perfect crystal was searched likewise, with 1 in DFT.", "known_errors": "This kind of calculation narrowly missed its check against measurements. r²SCAN gave 9 of 13 bindings within a factor of 1.5 (median error 18%), while H in Al, N in Fe, O in Ta and Ag in Al were 36 to 70% too weak. Differences between like cases had 13 of 16 signs right, but a median error of 53%, where 50% was allowed. That covers only the hosts Al, Fe, Ni, Cu, Ag, Ta and W. In a test with embedded-atom potentials, this cell bound a vacancy 14% more strongly in W and 15% more strongly in Fe than a cell over twice as wide. In 5 DFT repeats, a line at least half as long again changed the binding by 0.015 eV (3%) on average. In 11 random cases, a search twice as wide and from another seed changed none by over 0.03 eV (3%). On nine bindings in Al, Cu, Mo and W, eight of them in smaller cells, r²SCAN in VASP differed by 0.012 eV (2%) on average, and by at most 0.035 eV (9%). On 27 in Al, Nb and Ta it differed by 0.029 eV (4%) on average, and most for Fe, whose moments differed too: by 0.12 eV (14%) in Ta, and by 0.23 eV in Nb, where our DFT code found no binding. In 58 tests of r²SCAN, PBEsol and RPBE on small cells, these settings gave forces within 0.5% of those at 600 eV with the default cores.", "binding_energy_eV": {"PBEsol": 0.66, "r²SCAN": 0.72, "RPBE": 0.63}, "agreement": "All find attraction. They span 0.09 eV, or 13% of their mean size.", "by_place": {"about": "PBEsol's binding at each unlike place that it relaxed, on the relaxations' mesh, plus the finer meshes' change of the best place's binding. So the other rows can be 0.1 eV off.", "columns": ["x from the core's middle (Å)", "y", "the clean site's volume (% over the crystal's)", "nearest atoms", "binding (eV)"], "rows": [[-1.2, -0.7, -4.4, "11 Ta at 2.56–3.14 Å", 0.66], [1.3, -0.7, -4.3, "11 Ta at 2.56–3.13 Å", 0.67], [-3.7, -0.5, -1.4, "11 Ta at 2.60–3.20 Å", 0.34], [-2.6, -12.3, -0.2, "14 Ta at 2.83–3.30 Å", 0.02, "between the dislocations"], [-1.6, 1.9, 9.8, "12 Ta at 2.77–3.38 Å", -0.08]]}, "structures_in_PBEsol": {"about": "Of the main states. Atoms are given in Å from the guest, with z along the line, and at the core y normal to {110}. The crystal's nearest neighbours are 2.84 Å apart. A Löwdin charge depends on its basis, and suits only a comparison of the two places.", "clean_core": {"atoms_unlike_the_crystal's_by_common_neighbour_analysis_in_2.84_ang_of_line": {"other": 4}}, "at_the_core": {"ang_from_the_core's_middle": 1.4, "side": "the extra half-plane's (compressed)", "clean_site's_Voronoi_volume_percent_over_the_crystal's": -4.4, "nearest_atoms": "11 Ta at 2.56–3.14 Å", "ang_off_its_site": 0.12, "host_atoms_that_moved_over_0.3_bonds": 0, "Lowdin_charge_e": 1.14, "moment_added_to_the_cell_muB": 0.0, "atoms": ["Zn 0.00 0.00 0.00", "Ta -2.39 0.30 -0.89", "Ta 2.35 0.17 1.05", "Ta 1.24 -2.30 -0.89", "Ta -1.29 -2.22 1.05", "Ta 0.08 0.09 2.80", "Ta 0.01 0.09 -2.81", "Ta -0.22 2.52 1.34", "Ta -0.17 2.52 -1.46", "Ta 2.35 0.15 -1.73", "Ta -2.35 0.30 1.93", "Ta -1.31 -2.22 -1.80", "Ta 1.27 -2.31 1.95", "Ta 2.88 2.62 -0.25", "Ta -3.17 2.71 0.30"]}, "in_the_perfect_crystal": {"nearest_atoms": "14 Ta at 2.84–3.29 Å", "ang_off_its_site": 0.0, "host_atoms_that_moved_over_0.3_bonds": 0, "Lowdin_charge_e": 1.11, "moment_added_to_the_cell_muB": 0.0, "atoms": ["Zn 0.00 0.00 0.00", "Ta 0.00 0.00 2.84", "Ta 0.00 0.00 -2.84", "Ta -1.34 2.32 0.95", "Ta 1.34 -2.32 -0.95", "Ta -2.69 0.00 -0.95", "Ta 2.69 0.00 0.95", "Ta -1.35 -2.32 0.96", "Ta 1.35 2.32 -0.96", "Ta -1.34 -2.32 -1.89", "Ta 1.34 2.32 1.89", "Ta 1.34 -2.32 1.90", "Ta -1.34 2.33 -1.90", "Ta -2.68 0.00 1.90", "Ta 2.68 0.00 -1.90"]}}, "run_times": ["PBEsol relaxation of the host alone in the dipole's cell, with a search for lower electronic states, in our DFT code (414 atoms): 94 s on one H200.", "a search of a defect's sites and shapes, with the learned potential PET-MAD, 2 runs (216 to 414 atoms): 55 to 109 s each on 16 vCPUs (AMD EPYC, Intel Xeon).", "PBEsol relaxation of the defect in the dipole's cell, with a search for lower electronic states, in our DFT code, 5 runs (414 atoms): 85 to 94 s each on one H100.", "PBEsol single point of the host alone in the dipole's cell, on a finer mesh, in our DFT code (414 atoms): 33 s on one H200.", "PBEsol single point of the defect in the dipole's cell, on a finer mesh, in our DFT code, 2 runs (414 atoms): 30 to 31 s each on one H100.", "r²SCAN single point of the defect in the dipole's cell, with a search for lower electronic states, in our DFT code (414 atoms): 124 s on one H100.", "r²SCAN single point of the host alone in the dipole's cell, with a search for lower electronic states, in our DFT code (414 atoms): 128 s on one H100.", "RPBE single point of the defect in the dipole's cell, with a search for lower electronic states, in our DFT code (414 atoms): 70 s on one H100.", "RPBE single point of the host alone in the dipole's cell, with a search for lower electronic states, in our DFT code (414 atoms): 69 s on one H200.", "PBEsol relaxation of the host alone in the perfect supercell, with a search for lower electronic states, in our DFT code (216 atoms): 680 s on 16 vCPUs (AMD EPYC).", "PBEsol relaxation of the defect in the perfect supercell, with a search for lower electronic states, in our DFT code (216 atoms): 28 s on one H100.", "PBEsol single point of the host alone in the perfect supercell, on a finer mesh, in our DFT code (216 atoms): 20 s on one H200.", "PBEsol single point of the defect in the perfect supercell, on a finer mesh, in our DFT code (216 atoms): 20 s on one H100.", "r²SCAN single point of the defect in the perfect supercell, with a search for lower electronic states, in our DFT code (216 atoms): 41 s on one H100.", "r²SCAN single point of the host alone in the perfect supercell, with a search for lower electronic states, in our DFT code (216 atoms): 1,587 s on 16 vCPUs (AMD EPYC).", "RPBE single point of the defect in the perfect supercell, with a search for lower electronic states, in our DFT code (216 atoms): 25 s on one H100.", "RPBE single point of the host alone in the perfect supercell, with a search for lower electronic states, in our DFT code (216 atoms): 688 s on 16 vCPUs (AMD EPYC)."]}